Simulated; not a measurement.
{"series": "In clusters on bare AlN(10-10)", "what_changes": "the number of atoms", "about": "These values are gathered from the members' own records, and the series may have further members that aren't given here. A pair of members is compared in the methods that have both. The methods disagree on it if two put it in opposite orders, each by more than any stated margin, and it's otherwise too close to tell if one is within that margin. Signs are counted likewise. A percentage is null where the mean size is within the margin. Agreement between methods doesn't show that they're right.", "quantities": [{"quantity": "heaped less flat, for the whole cluster (positive if flat is lower), in eV", "methods_and_checks": ["Slab DFT in our DFT code, on the lowest flat and heaped clusters that a search with learned potentials and DFT found. Each semilocal method relaxed those, and any hybrid's or VASP's values are single points. A positive binding is a gain. One that breaks or much stretches a bond of the slab counts as reacted, and is used only where no other was found, or where most clusters react. A cluster is heaped if an atom sits on top of others, or stands over 1.2 Å above one and clearly further from the slab, so an upright one counts. Any other is called flat, and can be tilted, puckered or even three-dimensional. Either may be a saddle. This method missed our own marks against measurements. In r²SCAN+rVV10, dimers' binding on metals had a median error of 47% (0.09 eV; always guessing the measured median gives 34%), too strong in 6 of 14, with the right sign in 10 of 11 changes over 0.1 eV. Lone atoms' binding, nearly all on metals, had a median error of 26% (0.53 eV; always guessing the measured median gives 15%), too strong in 21 of 26, with the right sign in 48 of 62 changes over 0.1 eV. Whether the flat cluster of six is the lower gave the observed wetting in 50 of 59 pairs, and wrongly said 'wets' in 9 and 'does not wet' in 0, while guessing that metals alone are wetted gets 50. No nitride, silica or passivated face was among these. The search can miss a form's lowest cluster, and the slab, its mesh or a sheet's cell can be too small. A search of twice the effort from another seed, on 25 random pairs whose surface mostly stays intact, ended over 0.1 eV lower for 8 of 129 structures and as much higher for 1 (by at most 1.2 eV, or 11% of that one's binding against free atoms). It found 6 forms that the first hadn't, and missed 3. With a denser mesh (and a metal one layer thicker) or a wider sheet, the binding per atom of 12 clusters of four against free atoms moved by at most 0.09 eV (2%). Heaped less flat moved by at most 0.11 eV (10% of its mean size), but for one case whose new search missed the lowest heap, by 2.0 eV."], "members": [{"member": "2 atoms", "note": "Its own record lists doubts.", "r²SCAN+rVV10": 1.02, "PBEsol": 1.03, "HSE06+D3(BJ)": 0.93}, {"member": "3 atoms", "note": "Its own record lists doubts.", "r²SCAN+rVV10": 1.04, "PBEsol": 0.96}, {"member": "4 atoms", "note": "Its own record lists doubts.", "r²SCAN+rVV10": 0.77, "PBEsol": 0.71, "rev-vdW-DF2": 0.61, "HSE06+D3(BJ)": 0.76}], "agreement": {"margin": 0.05, "all methods": {"on_each_member's_sign": {"agree": 3, "disagree": 0}, "on_each_pair's_order": {"agree": 2, "disagree": 0, "too_close_to_tell": 1}}, "PBEsol against r²SCAN+rVV10": {"on_each_member's_sign": {"agree": 3, "disagree": 0}, "on_each_pair's_order": {"agree": 2, "disagree": 0, "too_close_to_tell": 1}, "mean_difference": -0.0433, "mean_absolute_difference_as_percent_of_the_mean_size": 5.3, "mean_absolute_difference_in_changes_between_members_as_percent_of_their_mean_size": 33.3}, "HSE06+D3(BJ) against r²SCAN+rVV10": {"on_each_member's_sign": {"agree": 2, "disagree": 0}, "on_each_pair's_order": {"agree": 1, "disagree": 0}, "mean_difference": -0.05, "mean_absolute_difference_as_percent_of_the_mean_size": 5.6, "mean_absolute_difference_in_changes_between_members_as_percent_of_their_mean_size": 32.0}}}, {"quantity": "binding of the last atom, against a lone adatom, in eV", "methods_and_checks": ["Slab DFT in our DFT code, on the lowest flat and heaped clusters that a search with learned potentials and DFT found. Each semilocal method relaxed those, and any hybrid's or VASP's values are single points. A positive binding is a gain. One that breaks or much stretches a bond of the slab counts as reacted, and is used only where no other was found, or where most clusters react. A cluster is heaped if an atom sits on top of others, or stands over 1.2 Å above one and clearly further from the slab, so an upright one counts. Any other is called flat, and can be tilted, puckered or even three-dimensional. Either may be a saddle. This method missed our own marks against measurements. In r²SCAN+rVV10, dimers' binding on metals had a median error of 47% (0.09 eV; always guessing the measured median gives 34%), too strong in 6 of 14, with the right sign in 10 of 11 changes over 0.1 eV. Lone atoms' binding, nearly all on metals, had a median error of 26% (0.53 eV; always guessing the measured median gives 15%), too strong in 21 of 26, with the right sign in 48 of 62 changes over 0.1 eV. Whether the flat cluster of six is the lower gave the observed wetting in 50 of 59 pairs, and wrongly said 'wets' in 9 and 'does not wet' in 0, while guessing that metals alone are wetted gets 50. No nitride, silica or passivated face was among these. The search can miss a form's lowest cluster, and the slab, its mesh or a sheet's cell can be too small. A search of twice the effort from another seed, on 25 random pairs whose surface mostly stays intact, ended over 0.1 eV lower for 8 of 129 structures and as much higher for 1 (by at most 1.2 eV, or 11% of that one's binding against free atoms). It found 6 forms that the first hadn't, and missed 3. With a denser mesh (and a metal one layer thicker) or a wider sheet, the binding per atom of 12 clusters of four against free atoms moved by at most 0.09 eV (2%). Heaped less flat moved by at most 0.11 eV (10% of its mean size), but for one case whose new search missed the lowest heap, by 2.0 eV."], "members": [{"member": "2 atoms", "note": "Its own record lists doubts.", "r²SCAN+rVV10": 0.17, "PBEsol": 0.46, "rev-vdW-DF2": 0.22, "HSE06+D3(BJ)": 0.2}, {"member": "3 atoms", "note": "Its own record lists doubts.", "r²SCAN+rVV10": 0.65, "PBEsol": 0.68, "rev-vdW-DF2": 0.61}, {"member": "4 atoms", "note": "Its own record lists doubts.", "r²SCAN+rVV10": 0.65, "PBEsol": 0.9, "rev-vdW-DF2": 0.66}], "agreement": {"margin": 0.05, "all methods": {"on_each_member's_sign": {"agree": 3, "disagree": 0}, "on_each_pair's_order": {"agree": 2, "disagree": 0, "too_close_to_tell": 1}}, "PBEsol against r²SCAN+rVV10": {"on_each_member's_sign": {"agree": 3, "disagree": 0}, "on_each_pair's_order": {"agree": 2, "disagree": 0, "too_close_to_tell": 1}, "mean_difference": 0.19, "mean_absolute_difference_as_percent_of_the_mean_size": 38.8, "mean_absolute_difference_in_changes_between_members_as_percent_of_their_mean_size": 54.2}, "rev-vdW-DF2 against r²SCAN+rVV10": {"on_each_member's_sign": {"agree": 3, "disagree": 0}, "on_each_pair's_order": {"agree": 2, "disagree": 0, "too_close_to_tell": 1}, "mean_difference": 0.00667, "mean_absolute_difference_as_percent_of_the_mean_size": 6.8, "mean_absolute_difference_in_changes_between_members_as_percent_of_their_mean_size": 18.8}}}]}